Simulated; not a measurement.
{"property": "wetting of a surface by a metal: the energies of its first pseudomorphic layers", "metal": "Re", "substrate": "Ag(100)", "series": ["Whole layers on Ag(100), by the metal", "Whole layers of Re, by the substrate"], "slab": "The slab was cut from the bulk crystal, and its lowest 2 atoms are held. Its cell has 9 atoms.", "method": "Plane-wave PAW DFT, with a dipole correction, a 17×17 k-mesh and 0.15 eV of Gaussian smearing, from which the energies are extrapolated to none. r²SCAN+rVV10 (cutoff 450 eV) chose the structures. PBEsol (420 eV), rev-vdW-DF2 (420 eV) and RPBE (420 eV) relaxed those again wherever they give a value, with no wider search. Each of these has its own lattice constant. In the DFT code each final energy had a search for lower electronic states with collinear spins, which doesn't try every magnetic order. There is no spin–orbit, zero-point or thermal term, and no vibrations were calculated. The free atom is in each method's lowest state, which needn't be the real atom's.", "search": "Each layer has one atom in the face's smallest cell. It was relaxed from each deep hollow of the best stack so far. Each method then relaxed the best again from a shifted start with no symmetry, while the other places may be saddles. The buried layer began as the first, with its atom and the substrate's top one swapped. The face's smallest cell allows nothing with a longer period, such as a slightly denser or looser layer, a dislocation, a ripple, or an alloy or antiferromagnetic order within a layer, any of which could lie lower. The clean face is unreconstructed too, which favours wetting where the real one reconstructs.", "definitions": "A layer's energy is the best stack's with it less the best without it, for each atom, over the unstrained bulk metal. If the first is negative, a whole layer is lower than large islands on this bare surface, so the metal wets it in equilibrium. If it's positive, this pseudomorphic layer alone doesn't wet.", "known_errors": "This method missed our own mark against measurements. In r²SCAN+rVV10 the first layer's sign gave the observed growth in 29 of 35 pairs, and wrongly said 'wets' in 1 and 'does not wet' in 5, while guessing that metals alone are wetted gets 29. Most of the latter misses are cobalt's. Real growth needn't be in equilibrium, and no nitride or carbide was among those pairs. On twelve of their own faces, metals' layers, which should be zero, were within 0.04 eV of it (about 1% of their cohesive energies). The smallest cell can hold a layer that isn't stable. Growing a stack layer by layer can miss a lower one. ", "layers'_energies_over_the_bulk_metal_eV": {"layer 1": {"r²SCAN+rVV10": 3.04, "PBEsol": 2.93, "rev-vdW-DF2": 2.97, "RPBE": 3.2}, "layer 2": {"r²SCAN+rVV10": -0.89, "PBEsol": -0.85, "rev-vdW-DF2": -0.95, "RPBE": -1.23}, "layer 3": {"r²SCAN+rVV10": 0.78, "PBEsol": 0.63, "rev-vdW-DF2": 0.77, "RPBE": 1.06}}, "agreement_on_the_sign": {"layer 1": "all 4 methods agree", "layer 2": "all 4 methods agree", "layer 3": "all 4 methods agree"}, "first_layer's_change_of_the_surface_energy_J_per_m2": {"r²SCAN+rVV10": 5.86, "PBEsol": 5.71, "rev-vdW-DF2": 5.63, "RPBE": 5.79}, "first_layer's_binding_against_free_atoms_eV": {"r²SCAN+rVV10": 4.92, "PBEsol": 5.86, "rev-vdW-DF2": 5.12, "RPBE": 3.84}, "first_layer_buried_under_the_substrate's_top_layer_over_lying_on_it_eV": {"r²SCAN+rVV10": -0.82, "PBEsol": -0.93, "rev-vdW-DF2": -0.88, "RPBE": -0.95}, "free_atom's_unpaired_electrons": {"r²SCAN+rVV10": 5.0, "PBEsol": 5.0, "rev-vdW-DF2": 5.0, "RPBE": 5.0}, "bulk_metal_cohesive_energy_eV": {"r²SCAN+rVV10": 7.96, "PBEsol": 8.79, "rev-vdW-DF2": 8.08, "RPBE": 7.04}, "in_r²SCAN+rVV10": {"surface_cell_ang": [[2.883, 0.0], [0.0, 2.883]], "bulk_metal": "hcp, with a = 2.752 Å and c = 4.453 Å", "principal_strains_of_the_layers_percent": {"against fcc (100) at the same volume per atom": [5.1, 5.1]}, "clean_slab": {"work_function_eV": 4.29}, "with 1 layer": {"neighbours_beneath_from_the_first_layer_up": ["4 Ag at 2.84 Å, and straight above Ag at a depth of 4.03 Å"], "bader_charges_from_the_first_layer_up_e": [0.06], "Hirshfeld_moments_from_the_first_layer_up_muB": [0.87], "top_layer's_d_band_centre_within_-10_to_8_eV_of_the_Fermi_level_eV": -0.64, "work_function_eV": 5.3, "atoms_ang": ["Ag 0.000 0.000 2.000", "Ag 1.441 1.441 4.038", "Ag 0.000 0.000 6.087", "Ag 1.441 1.441 8.135", "Ag 0.000 0.000 10.179", "Ag 1.441 1.441 12.225", "Ag 0.000 0.000 14.266", "Ag 1.441 1.441 16.310", "Ag 0.000 0.000 18.362", "Re 1.441 1.441 20.338"]}, "with 2 layers": {"neighbours_beneath_from_the_first_layer_up": ["4 Ag at 2.98 Å, and straight above Ag at a depth of 4.19 Å", "4 Re at 2.48 Å, and straight above Ag at a depth of 3.59 Å"], "bader_charges_from_the_first_layer_up_e": [0.11, -0.04], "Hirshfeld_moments_from_the_first_layer_up_muB": [0.0, 0.0], "top_layer's_d_band_centre_within_-10_to_8_eV_of_the_Fermi_level_eV": -0.65, "work_function_eV": 4.41, "atoms_ang": ["Ag 0.000 0.000 2.000", "Ag 1.441 1.441 4.038", "Ag 0.000 0.000 6.084", "Ag 1.442 1.442 8.130", "Ag 0.000 0.000 10.170", "Ag 1.442 1.442 12.212", "Ag 0.001 0.001 14.251", "Ag 1.443 1.443 16.293", "Ag 0.002 0.002 18.312", "Re 1.446 1.446 20.484", "Re 2.887 2.887 21.904"]}, "with 3 layers": {"neighbours_beneath_from_the_first_layer_up": ["4 Ag at 2.89 Å, and straight above Ag at a depth of 4.09 Å", "4 Re at 2.71 Å, and straight above Ag at a depth of 3.84 Å", "4 Re at 2.65 Å, and straight above Re at a depth of 3.49 Å"], "bader_charges_from_the_first_layer_up_e": [0.08, 0.06, -0.06], "Hirshfeld_moments_from_the_first_layer_up_muB": [0.0, 0.0, 0.0], "top_layer's_d_band_centre_within_-10_to_8_eV_of_the_Fermi_level_eV": -0.75, "work_function_eV": 4.94, "atoms_ang": ["Ag 0.000 0.000 2.000", "Ag 1.441 1.441 4.038", "Ag 0.002 0.002 6.089", "Ag 1.445 1.445 8.138", "Ag 0.005 0.005 10.185", "Ag 1.448 1.448 12.229", "Ag 0.008 0.008 14.274", "Ag 1.451 1.451 16.313", "Ag 0.011 0.011 18.351", "Re 1.453 1.453 20.401", "Re 2.895 2.895 22.194", "Re 4.336 4.336 23.889"]}, "with the buried layer": {"top_atoms_ang": ["Ag 0.000 0.000 14.268", "Ag 1.441 1.441 16.316", "Re 0.000 0.000 18.311", "Ag 1.441 1.441 20.223"]}}, "run_times": ["r²SCAN+rVV10 relaxation of a bulk metal in the DFT code, 2 runs (1 to 2 atoms): 8 to 15 s each on 8 vCPUs (AMD EPYC).", "r²SCAN+rVV10 relaxation of a clean slab (9 atoms): 79 s on 16 vCPUs (AMD EPYC).", "r²SCAN+rVV10 relaxation of whole layers, with the search for lower states, in the DFT code, 5 runs (10 to 12 atoms): 161 to 651 s each on 8 vCPUs (AMD EPYC).", "r²SCAN+rVV10 relaxation of whole layers from a shifted start, with no symmetry, in the DFT code, 8 runs (10 to 12 atoms): 88 to 237 s each on 8 vCPUs (AMD EPYC, Intel Xeon).", "PBEsol relaxation of a bulk metal in the DFT code, 2 runs (1 to 2 atoms): 8 to 9 s each on 8 vCPUs (AMD EPYC).", "PBEsol relaxation of a clean slab (9 atoms): 8 s on 16 vCPUs (AMD EPYC).", "PBEsol relaxation of whole layers, with the search for lower states, in the DFT code, 4 runs (10 to 12 atoms): 104 to 188 s each on 8 vCPUs (AMD EPYC, Intel Xeon).", "PBEsol relaxation of whole layers from a shifted start, with no symmetry, in the DFT code, 4 runs (10 to 12 atoms): 72 to 190 s each on 8 vCPUs (AMD EPYC).", "rev-vdW-DF2 relaxation of a bulk metal in the DFT code, 2 runs (1 to 2 atoms): 6 to 11 s each on 8 vCPUs (AMD EPYC).", "rev-vdW-DF2 relaxation of a clean slab (9 atoms): 9 s on 16 vCPUs (AMD EPYC).", "rev-vdW-DF2 relaxation of whole layers, with the search for lower states, in the DFT code, 4 runs (10 to 12 atoms): 98 to 173 s each on 8 vCPUs (AMD EPYC).", "rev-vdW-DF2 relaxation of whole layers from a shifted start, with no symmetry, in the DFT code, 4 runs (10 to 12 atoms): 75 to 224 s each on 8 vCPUs (AMD EPYC).", "RPBE relaxation of a bulk metal in the DFT code, 2 runs (1 to 2 atoms): 8 s each on 8 vCPUs (AMD EPYC).", "RPBE relaxation of a clean slab (9 atoms): 9 s on 16 vCPUs (AMD EPYC).", "RPBE relaxation of whole layers, with the search for lower states, in the DFT code, 5 runs (10 to 12 atoms): 112 to 203 s each on 8 vCPUs (AMD EPYC).", "RPBE relaxation of whole layers from a shifted start, with no symmetry, in the DFT code, 4 runs (10 to 12 atoms): 53 to 140 s each on 8 vCPUs (AMD EPYC).", "r²SCAN+rVV10 single point of a clean slab, with the search for lower states, in the DFT code (9 atoms): 64 s on 16 vCPUs (AMD EPYC).", "r²SCAN+rVV10 states of a free atom in the DFT code (1 atoms): 34 s on 8 vCPUs (AMD EPYC).", "PBEsol single point of a clean slab, with the search for lower states, in the DFT code (9 atoms): 35 s on 16 vCPUs (AMD EPYC).", "PBEsol states of a free atom in the DFT code (1 atoms): 11 s on 8 vCPUs (AMD EPYC).", "rev-vdW-DF2 single point of a clean slab, with the search for lower states, in the DFT code (9 atoms): 39 s on 16 vCPUs (AMD EPYC).", "rev-vdW-DF2 states of a free atom in the DFT code (1 atoms): 17 s on 8 vCPUs (AMD EPYC).", "RPBE single point of a clean slab, with the search for lower states, in the DFT code (9 atoms): 39 s on 16 vCPUs (AMD EPYC).", "RPBE states of a free atom in the DFT code (1 atoms): 10 s on 8 vCPUs (AMD EPYC)."]}